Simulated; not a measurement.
{"series": "Clusters of 2 atoms on bare RuAl(110)", "what_changes": "the metal", "about": "These values are gathered from the members' own records, and the series may have further members that aren't given here. A pair of members is compared in the methods that have both. The methods disagree on it if two put it in opposite orders, each by more than any stated margin, and it's otherwise too close to tell if one is within that margin. Signs are counted likewise. A percentage is null where the mean size is within the margin. Agreement between methods doesn't show that they're right.", "quantities": [{"quantity": "heaped less flat, for the whole cluster (positive if flat is lower), in eV", "methods_and_checks": ["Slab DFT in our DFT code, on the lowest flat and heaped clusters that a search with learned potentials and DFT found. Each semilocal method relaxed those, and any hybrid's or VASP's values are single points. A positive binding is a gain. One that breaks or much stretches a bond of the slab counts as reacted, and is used only where no other was found, or where most clusters react. A cluster is heaped if an atom sits on top of others, or stands over 1.2 Å above one and clearly further from the slab, so an upright one counts. Any other is called flat, and can be tilted, puckered or even three-dimensional. Either may be a saddle. This method missed our own marks against measurements. In r²SCAN+rVV10, dimers' binding on metals had a median error of 47% (0.09 eV; always guessing the measured median gives 34%), too strong in 6 of 14, with the right sign in 10 of 11 changes over 0.1 eV. Lone atoms' binding, nearly all on metals, had a median error of 26% (0.53 eV; always guessing the measured median gives 15%), too strong in 21 of 26, with the right sign in 48 of 62 changes over 0.1 eV. Whether the flat cluster of six is the lower gave the observed wetting in 50 of 59 pairs, and wrongly said 'wets' in 9 and 'does not wet' in 0, while guessing that metals alone are wetted gets 50. No nitride, silica or passivated face was among these. The search can miss a form's lowest cluster, and the slab, its mesh or a sheet's cell can be too small. A search of twice the effort from another seed, on 25 random pairs whose surface mostly stays intact, ended over 0.1 eV lower for 8 of 129 structures and as much higher for 1 (by at most 1.2 eV, or 11% of that one's binding against free atoms). It found 6 forms that the first hadn't, and missed 3. With a denser mesh (and a metal one layer thicker) or a wider sheet, the binding per atom of 12 clusters of four against free atoms moved by at most 0.09 eV (2%). Heaped less flat moved by at most 0.11 eV (10% of its mean size), but for one case whose new search missed the lowest heap, by 2.0 eV."], "members": [{"member": "Ag", "note": "Its own record lists doubts.", "PBEsol": 1.82, "r²SCAN+rVV10": 1.87, "RPBE": 1.3}, {"member": "Au", "note": "In r²SCAN+rVV10 its lone adatom is another, from a wider search. Its own record lists doubts.", "PBEsol": 1.71, "r²SCAN+rVV10": 1.75, "RPBE": 1.14}, {"member": "Bi", "note": "Its own record lists doubts.", "PBEsol": 3.4, "RPBE": 2.78}, {"member": "Cu", "note": "Its own record lists doubts.", "PBEsol": 2.04, "RPBE": 1.57}, {"member": "Ir", "note": "Its own record lists doubts.", "PBEsol": 3.43, "r²SCAN+rVV10": 3.29, "RPBE": 2.79}, {"member": "Pt", "note": "Its own record lists doubts.", "PBEsol": 2.99, "r²SCAN+rVV10": 3.07, "RPBE": 2.45}, {"member": "Re", "note": "Its own record lists doubts.", "PBEsol": 3.71, "r²SCAN+rVV10": 3.18, "RPBE": 2.95}, {"member": "Rh", "note": "In r²SCAN+rVV10 its lone adatom is another, from a wider search. Its own record lists doubts.", "PBEsol": 3.31, "r²SCAN+rVV10": 3.17, "RPBE": 2.7}, {"member": "Zn", "note": "Its own record lists doubts.", "PBEsol": 1.61, "r²SCAN+rVV10": 1.66, "RPBE": 1.07}], "agreement": {"margin": 0.05, "all methods": {"on_each_member's_sign": {"agree": 9, "disagree": 0}, "on_each_pair's_order": {"agree": 33, "disagree": 1, "too_close_to_tell": 2}}, "RPBE against PBEsol": {"on_each_member's_sign": {"agree": 9, "disagree": 0}, "on_each_pair's_order": {"agree": 35, "disagree": 0, "too_close_to_tell": 1}, "mean_difference": -0.586, "mean_absolute_difference_as_percent_of_the_mean_size": 21.9, "mean_absolute_difference_in_changes_between_members_as_percent_of_their_mean_size": 9.7}, "r²SCAN+rVV10 against PBEsol": {"on_each_member's_sign": {"agree": 7, "disagree": 0}, "on_each_pair's_order": {"agree": 19, "disagree": 1, "too_close_to_tell": 1}, "mean_difference": -0.0843, "mean_absolute_difference_as_percent_of_the_mean_size": 5.5, "mean_absolute_difference_in_changes_between_members_as_percent_of_their_mean_size": 21.4}}}, {"quantity": "binding per atom, against lone adatoms, in eV", "methods_and_checks": ["Slab DFT in our DFT code, on the lowest flat and heaped clusters that a search with learned potentials and DFT found. Each semilocal method relaxed those, and any hybrid's or VASP's values are single points. A positive binding is a gain. One that breaks or much stretches a bond of the slab counts as reacted, and is used only where no other was found, or where most clusters react. A cluster is heaped if an atom sits on top of others, or stands over 1.2 Å above one and clearly further from the slab, so an upright one counts. Any other is called flat, and can be tilted, puckered or even three-dimensional. Either may be a saddle. This method missed our own marks against measurements. In r²SCAN+rVV10, dimers' binding on metals had a median error of 47% (0.09 eV; always guessing the measured median gives 34%), too strong in 6 of 14, with the right sign in 10 of 11 changes over 0.1 eV. Lone atoms' binding, nearly all on metals, had a median error of 26% (0.53 eV; always guessing the measured median gives 15%), too strong in 21 of 26, with the right sign in 48 of 62 changes over 0.1 eV. Whether the flat cluster of six is the lower gave the observed wetting in 50 of 59 pairs, and wrongly said 'wets' in 9 and 'does not wet' in 0, while guessing that metals alone are wetted gets 50. No nitride, silica or passivated face was among these. The search can miss a form's lowest cluster, and the slab, its mesh or a sheet's cell can be too small. A search of twice the effort from another seed, on 25 random pairs whose surface mostly stays intact, ended over 0.1 eV lower for 8 of 129 structures and as much higher for 1 (by at most 1.2 eV, or 11% of that one's binding against free atoms). It found 6 forms that the first hadn't, and missed 3. With a denser mesh (and a metal one layer thicker) or a wider sheet, the binding per atom of 12 clusters of four against free atoms moved by at most 0.09 eV (2%). Heaped less flat moved by at most 0.11 eV (10% of its mean size), but for one case whose new search missed the lowest heap, by 2.0 eV."], "members": [{"member": "Ag", "note": "Its own record lists doubts.", "PBEsol": 0.13, "RPBE": 0.09}, {"member": "Al", "note": "Its own record lists doubts.", "PBEsol": 0.01, "r²SCAN+rVV10": 0.04, "RPBE": 0.03}, {"member": "Au", "note": "In r²SCAN+rVV10 its lone adatom is another, from a wider search. Its own record lists doubts.", "PBEsol": 0.11, "r²SCAN+rVV10": 0.05, "RPBE": 0.03}, {"member": "Bi", "note": "Its own record lists doubts.", "PBEsol": 0.05, "r²SCAN+rVV10": 0.02, "RPBE": 0.02}, {"member": "Co", "note": "Its own record lists doubts.", "PBEsol": -0.01, "r²SCAN+rVV10": -0.03, "RPBE": 0.03}, {"member": "Cu", "note": "Its own record lists doubts.", "r²SCAN+rVV10": 0.15, "RPBE": 0.12}, {"member": "Fe", "note": "Its own record lists doubts.", "PBEsol": 0.03, "r²SCAN+rVV10": 0.07, "RPBE": 0.05}, {"member": "In", "note": "Its own record lists doubts.", "PBEsol": 0.01, "r²SCAN+rVV10": 0.03, "RPBE": 0.0}, {"member": "Ir", "note": "Its own record lists doubts.", "PBEsol": 0.39, "r²SCAN+rVV10": 0.42, "RPBE": 0.4}, {"member": "Mn", "note": "Its own record lists doubts.", "PBEsol": 0.06, "r²SCAN+rVV10": 0.12, "RPBE": 0.07}, {"member": "Mo", "note": "Its own record lists doubts.", "PBEsol": -0.03, "r²SCAN+rVV10": 0.07, "RPBE": 0.06}, {"member": "Nb", "note": "Its own record lists doubts.", "PBEsol": -0.24, "r²SCAN+rVV10": -0.22, "RPBE": -0.25}, {"member": "Pd", "note": "Its own record lists doubts.", "PBEsol": 0.04, "r²SCAN+rVV10": 0.04, "RPBE": 0.0}, {"member": "Pt", "note": "Its own record lists doubts.", "PBEsol": 0.05, "r²SCAN+rVV10": -0.02, "RPBE": -0.01}, {"member": "Re", "note": "Its own record lists doubts.", "PBEsol": 0.36, "r²SCAN+rVV10": 0.37, "RPBE": 0.44}, {"member": "Rh", "note": "In r²SCAN+rVV10 its lone adatom is another, from a wider search. Its own record lists doubts.", "PBEsol": 0.17, "r²SCAN+rVV10": 0.09}, {"member": "Ru", "note": "Its own record lists doubts.", "PBEsol": 0.16, "r²SCAN+rVV10": 0.18, "RPBE": 0.22}, {"member": "Sb", "note": "Its own record lists doubts.", "PBEsol": 0.04, "r²SCAN+rVV10": 0.01, "RPBE": 0.02}, {"member": "Sn", "note": "Its own record lists doubts.", "PBEsol": -0.07, "r²SCAN+rVV10": -0.06, "RPBE": -0.06}, {"member": "Ta", "note": "Its own record lists doubts.", "PBEsol": -0.28, "r²SCAN+rVV10": -0.27, "RPBE": -0.29}, {"member": "Ti", "note": "Its own record lists doubts.", "PBEsol": -0.12, "r²SCAN+rVV10": -0.09, "RPBE": -0.11}, {"member": "W", "note": "Its own record lists doubts.", "PBEsol": 0.11, "r²SCAN+rVV10": 0.16, "RPBE": 0.2}, {"member": "Zn", "note": "Its own record lists doubts.", "PBEsol": 0.11, "r²SCAN+rVV10": 0.13, "RPBE": 0.09}]}, {"quantity": "energy per atom over the bulk metal, in eV", "methods_and_checks": ["Slab DFT in our DFT code, on the lowest flat and heaped clusters that a search with learned potentials and DFT found. Each semilocal method relaxed those, and any hybrid's or VASP's values are single points. A positive binding is a gain. One that breaks or much stretches a bond of the slab counts as reacted, and is used only where no other was found, or where most clusters react. A cluster is heaped if an atom sits on top of others, or stands over 1.2 Å above one and clearly further from the slab, so an upright one counts. Any other is called flat, and can be tilted, puckered or even three-dimensional. Either may be a saddle. This method missed our own marks against measurements. In r²SCAN+rVV10, dimers' binding on metals had a median error of 47% (0.09 eV; always guessing the measured median gives 34%), too strong in 6 of 14, with the right sign in 10 of 11 changes over 0.1 eV. Lone atoms' binding, nearly all on metals, had a median error of 26% (0.53 eV; always guessing the measured median gives 15%), too strong in 21 of 26, with the right sign in 48 of 62 changes over 0.1 eV. Whether the flat cluster of six is the lower gave the observed wetting in 50 of 59 pairs, and wrongly said 'wets' in 9 and 'does not wet' in 0, while guessing that metals alone are wetted gets 50. No nitride, silica or passivated face was among these. The search can miss a form's lowest cluster, and the slab, its mesh or a sheet's cell can be too small. A search of twice the effort from another seed, on 25 random pairs whose surface mostly stays intact, ended over 0.1 eV lower for 8 of 129 structures and as much higher for 1 (by at most 1.2 eV, or 11% of that one's binding against free atoms). It found 6 forms that the first hadn't, and missed 3. With a denser mesh (and a metal one layer thicker) or a wider sheet, the binding per atom of 12 clusters of four against free atoms moved by at most 0.09 eV (2%). Heaped less flat moved by at most 0.11 eV (10% of its mean size), but for one case whose new search missed the lowest heap, by 2.0 eV."], "members": [{"member": "Ag", "note": "Its own record lists doubts.", "PBEsol": 0.17, "r²SCAN+rVV10": 0.25, "RPBE": -0.07}, {"member": "Al", "note": "Its own record lists doubts.", "PBEsol": -0.78, "r²SCAN+rVV10": -0.83, "RPBE": -0.64}, {"member": "Au", "note": "In r²SCAN+rVV10 its lone adatom is another, from a wider search. Its own record lists doubts.", "PBEsol": 0.01, "r²SCAN+rVV10": 0.1, "RPBE": -0.26}, {"member": "Co", "note": "Its own record lists doubts.", "PBEsol": 1.11, "r²SCAN+rVV10": 0.91, "RPBE": 0.88}, {"member": "Cu", "note": "Its own record lists doubts.", "PBEsol": 0.43, "r²SCAN+rVV10": 0.51, "RPBE": 0.24}, {"member": "Fe", "note": "Its own record lists doubts.", "PBEsol": 0.89, "r²SCAN+rVV10": 0.65, "RPBE": 0.65}, {"member": "Ir", "note": "Its own record lists doubts.", "PBEsol": 1.1, "r²SCAN+rVV10": 1.1, "RPBE": 0.82}, {"member": "Mo", "note": "Its own record lists doubts.", "PBEsol": 1.46, "r²SCAN+rVV10": 1.4, "RPBE": 1.35}, {"member": "Nb", "note": "Its own record lists doubts.", "PBEsol": 0.7, "r²SCAN+rVV10": 0.65, "RPBE": 0.76}, {"member": "Pd", "note": "Its own record lists doubts.", "PBEsol": 0.11, "r²SCAN+rVV10": 0.09, "RPBE": -0.17}, {"member": "Pt", "note": "Its own record lists doubts.", "PBEsol": 0.29, "r²SCAN+rVV10": 0.29, "RPBE": -0.02}, {"member": "Re", "note": "Its own record lists doubts.", "PBEsol": 1.92, "r²SCAN+rVV10": 1.96, "RPBE": 1.74}, {"member": "Rh", "note": "In r²SCAN+rVV10 its lone adatom is another, from a wider search. Its own record lists doubts.", "PBEsol": 0.79, "r²SCAN+rVV10": 0.75, "RPBE": 0.51}, {"member": "Ru", "note": "Its own record lists doubts.", "PBEsol": 1.49, "r²SCAN+rVV10": 1.41, "RPBE": 1.2}, {"member": "Ta", "note": "Its own record lists doubts.", "PBEsol": 0.96, "r²SCAN+rVV10": 1.03, "RPBE": 1.05}, {"member": "Ti", "note": "Its own record lists doubts.", "PBEsol": -0.64, "r²SCAN+rVV10": -0.64, "RPBE": -0.44}, {"member": "W", "note": "Its own record lists doubts.", "PBEsol": 1.84, "r²SCAN+rVV10": 1.94, "RPBE": 1.75}, {"member": "Zn", "note": "Its own record lists doubts.", "PBEsol": -0.47, "r²SCAN+rVV10": -0.43, "RPBE": -0.52}], "agreement": {"margin": 0.04, "r²SCAN+rVV10 against PBEsol": {"on_each_member's_sign": {"agree": 17, "disagree": 0, "too_close_to_tell": 1}, "on_each_pair's_order": {"agree": 145, "disagree": 2, "too_close_to_tell": 6}, "mean_difference": -0.0133, "mean_absolute_difference_as_percent_of_the_mean_size": 8.2, "mean_absolute_difference_in_changes_between_members_as_percent_of_their_mean_size": 11.0}, "RPBE against PBEsol": {"on_each_member's_sign": {"agree": 14, "disagree": 2, "too_close_to_tell": 2}, "on_each_pair's_order": {"agree": 145, "disagree": 5, "too_close_to_tell": 3}, "mean_difference": -0.142, "mean_absolute_difference_as_percent_of_the_mean_size": 23.3, "mean_absolute_difference_in_changes_between_members_as_percent_of_their_mean_size": 19.2}}}]}